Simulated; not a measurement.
{"formula": "Ba2CmTaO6", "space_group": "R-3", "property": "effective masses", "method": {"name": "r²SCAN without spin–orbit coupling or phonons, as the bare bands' conductivity masses, averaged over each edge's carriers at 300 K", "program": "The DFT code and BoltzTraP2 26.3.1"}, "notes": ["A carrier's mass is the harmonic mean over directions.", "The distance to the next band is the least at one k-point, among the states within 0.1 eV of the edge.", "The masses are averaged over magnetic domains.", "The moments are held in their order, which a real crystal may have lost at 300 K. Another order, even of nearly the same energy, can halve or double a heavy mass.", "In reality an actinide's 5f bands are much changed by spin–orbit coupling and by correlation, which are left out, so the figures for any edge that is made of them are only a rough guide.", "The remaining notes are on the crystal's structure and ground state.", "Nearly all the compounds of Cm from which the hull is built are copies of like elements' compounds, so a missing competing phase is likelier than usual.", "In a wide-gap oxide of Ti, V, Nb, Ta, Mo or W, the gap in r²SCAN is typically 0 to 15% below the measured edge of absorption, by our tests.", "With spin–orbit coupling a gap in r²SCAN is usually too narrow, so it needn't be nearer the real one than the gap without.", "r²SCAN can choose the wrong magnetic order, or give one to a crystal that really has none."], "caution": "Some of these results are doubtful; see the notes after them.", "structure": {"cell": {"a": 6.074, "c": 14.74}, "sites": [["Ba", "6c", 0, 0, 0.2509], ["Cm", "3a", 0, 0, 0], ["Ta", "3b", 0, 0, 0.5], ["O", "18f", 0.0272, 0.4655, 0.2446]], "relaxed_in": "r²SCAN", "starting_structure": "a guess, made by putting other elements into another crystal's structure, with its cell estimated from like compounds, by learned potentials and a fit to DFT's volumes"}, "values": {"electron_mass_mₑ": 0.99, "electron_masses_by_direction_mₑ": {"in the ab plane": 1.0, "along c": 0.92}, "electron_density_of_states_mass_mₑ": 2.6, "effective_density_of_conduction_states_at_300_K_per_cm3": 1e+20, "distance_to_the_next_conduction_band_of_its_spin_eV": 0.04, "hole_mass_mₑ": 6.5, "hole_masses_by_direction_mₑ": {"in the ab plane": 8.1, "along c": 4.7}, "hole_density_of_states_mass_mₑ": 7.4, "effective_density_of_valence_states_at_300_K_per_cm3": 5.1e+20, "distance_to_the_next_valence_band_of_its_spin_eV": 0.0}, "ground_state": {"method": "r²SCAN", "program": "dft", "energy_above_hull_meV_per_atom": 0, "magnetic_order": "antiferromagnetic", "kind_of_order_is_decided_in_this_method": false}, "notes_on_the_results": {"notes": ["The magnetic cell is twice as large as the crystal's primitive cell. That folds the bands, so the next band can be the same one, brought from another wavevector.", "The remaining notes are on the crystal's structure and ground state.", "The magnetic order is undecided, since the lowest states are too close to rank with confidence.", "The gap depends on the order: in r²SCAN and on the same k-points, another state, with a net moment of 7.0 μB per formula unit, has a gap that is 0.32 eV narrower."], "on_the_method": {"known_error": "We have no test on magnets or on bands as narrow as its holes', whose masses depend strongly on the functional, and whose real carriers often hop as small polarons."}}, "run_times": {"this_property": ["r²SCAN single point with band energies, 5 runs (20 atoms, 108 k-points, spin-polarised): from 59 s (bands at 99 k-points) to 3.6 min (bands at 320 k-points) on 16 vCPUs (Intel Xeon), summing to 12 min.", "BoltzTraP2, band interpolation and Boltzmann transport (20 atoms, 14 bands, 635 irreducible k-points): 11 s on 4 vCPUs (Intel Xeon).", "Together these used 3.2 vCPU-hours."]}}